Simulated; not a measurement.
{"series": "Diffusion of S in place of Sc, with one Sc vacancy, along grain boundaries of Al3Sc (L12)", "what_changes": "the boundary", "about": "These values are gathered from the members' own records, and the series may have further members that aren't given here. A pair of members is compared in the methods that have both. The methods disagree on it if two put it in opposite orders, each by more than any stated margin, and it's otherwise too close to tell if one is within that margin. Signs are counted likewise. A percentage is null where the mean size is within the margin. Agreement between methods doesn't show that they're right.", "quantities": [{"quantity": "migration barrier in the easiest direction, in eV", "methods_and_checks": ["r²SCAN forms and saddles in the DFT code, from a learned potential's search, with the other methods as single points on those structures, scaled to their own lattices. They're at 0 K, with one defect in a small periodic cell. Each migration barrier counts from the lowest state in its own cell, so a boundary that binds the mover can have a higher one than the crystal and still carry more. A migration barrier leaves out the cost of forming the defect. Antisites weren't sought beside a guest, while one of the host's own defects stands for any small group that was found with that atom less or more. Too few measurements could be compared to pass or fail our migration barriers in conducting compounds. The mean error of r²SCAN was 1.56 eV for 3 loosely measured activation energies of guests in films of TiN (205% of their size, with all of ours too high). Such measurements disagree widely, and a film may have open gaps between its grains."], "members": [{"member": "Σ5 (210)[001] symmetric tilt boundary", "note": "For S in place of Sc, with one Sc vacancy, at the boundary: in this narrow cell it can travel through its periodic image, by a closed row of displaced atoms or by leaving a part of itself behind, which is no lone defect's route. Such forms, and the hops whose proposed paths do so, were set aside. For S in place of Sc, with one Sc vacancy, at the boundary: its route along [001] passes a form with an atom on another element's site, and such routes weren't sought systematically. For S in place of Sc, with one Sc vacancy, at the boundary: its highest hop along [001] moves 4 atoms at once, by 8.9 Å in all, in a cell only 9.1 Å wide, so its barrier may depend on that width. At the boundary a lone Sc vacancy's lowest route passes through antisites in r²SCAN. Those weren't sought systematically beside the guest, so the guest's barrier may be too high, and its values don't compare with that vacancy's. In the perfect crystal a lone Sc vacancy's lowest route passes through antisites in r²SCAN. Those weren't sought systematically beside the guest, so the guest's barrier may be too high, and its values don't compare with that vacancy's.", "r²SCAN": 1.71, "PBEsol": 1.63, "RPBE": 1.54}, {"member": "Σ3 (112)[1-10] symmetric tilt boundary", "note": "At the boundary its lowest form is S on Al and an empty site of Sc, which in r²SCAN is 0.62 eV under the lowest listed one with no antisite. For S in place of Sc, with one Sc vacancy, at the boundary: its lowest form has an atom on another element's site, and might come apart. Such forms weren't sought systematically, so other cells may have one that was missed. In r²SCAN, at the relaxations' settings, it lies 0.37 eV under the lowest relaxed form with none, from which its barriers would be that much lower. For S in place of Sc, with one Sc vacancy, at the boundary: its route along [1-10] passes a form with an atom on another element's site, and such routes weren't sought systematically. At the boundary a lone Sc vacancy's lowest route passes through antisites in r²SCAN. Those weren't sought systematically beside the guest, so the guest's barrier may be too high, and its values don't compare with that vacancy's. In the perfect crystal a lone Sc vacancy's lowest route passes through antisites in r²SCAN. Those weren't sought systematically beside the guest, so the guest's barrier may be too high, and its values don't compare with that vacancy's.", "r²SCAN": 2.67, "PBEsol": 2.92, "RPBE": 2.4}, {"member": "Σ5 (310)[001] symmetric tilt boundary", "note": "For S in place of Sc, with one Sc vacancy, at the boundary: in this narrow cell it can travel through its periodic image, by a closed row of displaced atoms or by leaving a part of itself behind, which is no lone defect's route. Such forms, and the hops whose proposed paths do so, were set aside. For S in place of Sc, with one Sc vacancy, at the boundary: its route along [001] passes a form with an atom on another element's site, and such routes weren't sought systematically. At the boundary a lone Sc vacancy's lowest form has antisites in r²SCAN. Those weren't sought systematically beside the guest, so the pair may be only metastable, and its values don't compare with that vacancy's. In the perfect crystal a lone Sc vacancy's lowest route passes through antisites in r²SCAN. Those weren't sought systematically beside the guest, so the guest's barrier may be too high, and its values don't compare with that vacancy's.", "r²SCAN": 2.23, "PBEsol": 2.05, "RPBE": 1.91}], "agreement": {"margin": 0.05, "all methods": {"on_each_member's_sign": {"agree": 3, "disagree": 0}, "on_each_pair's_order": {"agree": 3, "disagree": 0}}, "PBEsol against r²SCAN": {"on_each_member's_sign": {"agree": 3, "disagree": 0}, "on_each_pair's_order": {"agree": 3, "disagree": 0}, "mean_difference": -0.00333, "mean_absolute_difference_as_percent_of_the_mean_size": 7.7, "mean_absolute_difference_in_changes_between_members_as_percent_of_their_mean_size": 44.8}, "RPBE against r²SCAN": {"on_each_member's_sign": {"agree": 3, "disagree": 0}, "on_each_pair's_order": {"agree": 3, "disagree": 0}, "mean_difference": -0.253, "mean_absolute_difference_as_percent_of_the_mean_size": 11.5, "mean_absolute_difference_in_changes_between_members_as_percent_of_their_mean_size": 15.6}}}, {"quantity": "segregation energy of the lowest state, in eV (negative where it's bound)", "methods_and_checks": ["r²SCAN forms and saddles in the DFT code, from a learned potential's search, with the other methods as single points on those structures, scaled to their own lattices. They're at 0 K, with one defect in a small periodic cell. Each migration barrier counts from the lowest state in its own cell, so a boundary that binds the mover can have a higher one than the crystal and still carry more. A migration barrier leaves out the cost of forming the defect. Antisites weren't sought beside a guest, while one of the host's own defects stands for any small group that was found with that atom less or more. Too few measurements could be compared to pass or fail our migration barriers in conducting compounds. The mean error of r²SCAN was 1.56 eV for 3 loosely measured activation energies of guests in films of TiN (205% of their size, with all of ours too high). Such measurements disagree widely, and a film may have open gaps between its grains. "], "members": [{"member": "Σ5 (210)[001] symmetric tilt boundary", "note": "For S in place of Sc, with one Sc vacancy, at the boundary: in this narrow cell it can travel through its periodic image, by a closed row of displaced atoms or by leaving a part of itself behind, which is no lone defect's route. Such forms, and the hops whose proposed paths do so, were set aside. For S in place of Sc, with one Sc vacancy, at the boundary: its route along [001] passes a form with an atom on another element's site, and such routes weren't sought systematically. For S in place of Sc, with one Sc vacancy, at the boundary: its highest hop along [001] moves 4 atoms at once, by 8.9 Å in all, in a cell only 9.1 Å wide, so its barrier may depend on that width. For S in place of Sc, with one Sc vacancy, in the perfect crystal: its route in any direction passes a form with an atom on another element's site, and such routes weren't sought systematically. At the boundary a lone Sc vacancy's lowest route passes through antisites in r²SCAN. Those weren't sought systematically beside the guest, so the guest's barrier may be too high, and its values don't compare with that vacancy's. In the perfect crystal a lone Sc vacancy's lowest route passes through antisites in r²SCAN. Those weren't sought systematically beside the guest, so the guest's barrier may be too high, and its values don't compare with that vacancy's.", "r²SCAN": -1.32, "PBEsol": -1.31, "RPBE": -1.16}, {"member": "Σ3 (112)[1-10] symmetric tilt boundary", "note": "At the boundary its lowest form is S on Al and an empty site of Sc, which in r²SCAN is 0.62 eV under the lowest listed one with no antisite. For S in place of Sc, with one Sc vacancy, at the boundary: its lowest form has an atom on another element's site, and might come apart. Such forms weren't sought systematically, so other cells may have one that was missed. In r²SCAN, at the relaxations' settings, it lies 0.37 eV under the lowest relaxed form with none, from which its barriers would be that much lower. For S in place of Sc, with one Sc vacancy, at the boundary: its route along [1-10] passes a form with an atom on another element's site, and such routes weren't sought systematically. For S in place of Sc, with one Sc vacancy, in the perfect crystal: its route in any direction passes a form with an atom on another element's site, and such routes weren't sought systematically. At the boundary a lone Sc vacancy's lowest route passes through antisites in r²SCAN. Those weren't sought systematically beside the guest, so the guest's barrier may be too high, and its values don't compare with that vacancy's. In the perfect crystal a lone Sc vacancy's lowest route passes through antisites in r²SCAN. Those weren't sought systematically beside the guest, so the guest's barrier may be too high, and its values don't compare with that vacancy's.", "r²SCAN": -2.67, "PBEsol": -2.66, "RPBE": -2.26}, {"member": "Σ5 (310)[001] symmetric tilt boundary", "note": "For S in place of Sc, with one Sc vacancy, at the boundary: in this narrow cell it can travel through its periodic image, by a closed row of displaced atoms or by leaving a part of itself behind, which is no lone defect's route. Such forms, and the hops whose proposed paths do so, were set aside. For S in place of Sc, with one Sc vacancy, at the boundary: its route along [001] passes a form with an atom on another element's site, and such routes weren't sought systematically. For S in place of Sc, with one Sc vacancy, in the perfect crystal: its route in any direction passes a form with an atom on another element's site, and such routes weren't sought systematically. At the boundary a lone Sc vacancy's lowest form has antisites in r²SCAN. Those weren't sought systematically beside the guest, so the pair may be only metastable, and its values don't compare with that vacancy's. In the perfect crystal a lone Sc vacancy's lowest route passes through antisites in r²SCAN. Those weren't sought systematically beside the guest, so the guest's barrier may be too high, and its values don't compare with that vacancy's.", "r²SCAN": -1.81, "PBEsol": -1.75, "RPBE": -1.55}], "agreement": {"margin": 0.05, "all methods": {"on_each_member's_sign": {"agree": 3, "disagree": 0}, "on_each_pair's_order": {"agree": 3, "disagree": 0}}, "PBEsol against r²SCAN": {"on_each_member's_sign": {"agree": 3, "disagree": 0}, "on_each_pair's_order": {"agree": 3, "disagree": 0}, "mean_difference": 0.0267, "mean_absolute_difference_as_percent_of_the_mean_size": 1.4, "mean_absolute_difference_in_changes_between_members_as_percent_of_their_mean_size": 3.7}, "RPBE against r²SCAN": {"on_each_member's_sign": {"agree": 3, "disagree": 0}, "on_each_pair's_order": {"agree": 3, "disagree": 0}, "mean_difference": 0.277, "mean_absolute_difference_as_percent_of_the_mean_size": 14.3, "mean_absolute_difference_in_changes_between_members_as_percent_of_their_mean_size": 18.5}}}, {"quantity": "migration barrier in the easiest direction less the perfect crystal's, in eV", "methods_and_checks": ["r²SCAN forms and saddles in the DFT code, from a learned potential's search, with the other methods as single points on those structures, scaled to their own lattices. They're at 0 K, with one defect in a small periodic cell. Each migration barrier counts from the lowest state in its own cell, so a boundary that binds the mover can have a higher one than the crystal and still carry more. A migration barrier leaves out the cost of forming the defect. Antisites weren't sought beside a guest, while one of the host's own defects stands for any small group that was found with that atom less or more. Too few measurements could be compared to pass or fail our migration barriers in conducting compounds. The mean error of r²SCAN was 1.56 eV for 3 loosely measured activation energies of guests in films of TiN (205% of their size, with all of ours too high). Such measurements disagree widely, and a film may have open gaps between its grains."], "members": [{"member": "Σ5 (210)[001] symmetric tilt boundary", "note": "For S in place of Sc, with one Sc vacancy, at the boundary: in this narrow cell it can travel through its periodic image, by a closed row of displaced atoms or by leaving a part of itself behind, which is no lone defect's route. Such forms, and the hops whose proposed paths do so, were set aside. For S in place of Sc, with one Sc vacancy, at the boundary: its route along [001] passes a form with an atom on another element's site, and such routes weren't sought systematically. For S in place of Sc, with one Sc vacancy, at the boundary: its highest hop along [001] moves 4 atoms at once, by 8.9 Å in all, in a cell only 9.1 Å wide, so its barrier may depend on that width. For S in place of Sc, with one Sc vacancy, in the perfect crystal: its route in any direction passes a form with an atom on another element's site, and such routes weren't sought systematically. At the boundary a lone Sc vacancy's lowest route passes through antisites in r²SCAN. Those weren't sought systematically beside the guest, so the guest's barrier may be too high, and its values don't compare with that vacancy's. In the perfect crystal a lone Sc vacancy's lowest route passes through antisites in r²SCAN. Those weren't sought systematically beside the guest, so the guest's barrier may be too high, and its values don't compare with that vacancy's.", "r²SCAN": -1.21, "PBEsol": -1.0, "RPBE": -0.92}, {"member": "Σ3 (112)[1-10] symmetric tilt boundary", "note": "At the boundary its lowest form is S on Al and an empty site of Sc, which in r²SCAN is 0.62 eV under the lowest listed one with no antisite. For S in place of Sc, with one Sc vacancy, at the boundary: its lowest form has an atom on another element's site, and might come apart. Such forms weren't sought systematically, so other cells may have one that was missed. In r²SCAN, at the relaxations' settings, it lies 0.37 eV under the lowest relaxed form with none, from which its barriers would be that much lower. For S in place of Sc, with one Sc vacancy, at the boundary: its route along [1-10] passes a form with an atom on another element's site, and such routes weren't sought systematically. For S in place of Sc, with one Sc vacancy, in the perfect crystal: its route in any direction passes a form with an atom on another element's site, and such routes weren't sought systematically. At the boundary a lone Sc vacancy's lowest route passes through antisites in r²SCAN. Those weren't sought systematically beside the guest, so the guest's barrier may be too high, and its values don't compare with that vacancy's. In the perfect crystal a lone Sc vacancy's lowest route passes through antisites in r²SCAN. Those weren't sought systematically beside the guest, so the guest's barrier may be too high, and its values don't compare with that vacancy's.", "r²SCAN": -0.25, "PBEsol": 0.29, "RPBE": -0.06}, {"member": "Σ5 (310)[001] symmetric tilt boundary", "note": "For S in place of Sc, with one Sc vacancy, at the boundary: in this narrow cell it can travel through its periodic image, by a closed row of displaced atoms or by leaving a part of itself behind, which is no lone defect's route. Such forms, and the hops whose proposed paths do so, were set aside. For S in place of Sc, with one Sc vacancy, at the boundary: its route along [001] passes a form with an atom on another element's site, and such routes weren't sought systematically. For S in place of Sc, with one Sc vacancy, in the perfect crystal: its route in any direction passes a form with an atom on another element's site, and such routes weren't sought systematically. At the boundary a lone Sc vacancy's lowest form has antisites in r²SCAN. Those weren't sought systematically beside the guest, so the pair may be only metastable, and its values don't compare with that vacancy's. In the perfect crystal a lone Sc vacancy's lowest route passes through antisites in r²SCAN. Those weren't sought systematically beside the guest, so the guest's barrier may be too high, and its values don't compare with that vacancy's.", "r²SCAN": -0.69, "PBEsol": -0.58, "RPBE": -0.55}], "agreement": {"margin": 0.05, "all methods": {"on_each_member's_sign": {"agree": 2, "disagree": 1}, "on_each_pair's_order": {"agree": 3, "disagree": 0}}, "PBEsol against r²SCAN": {"on_each_member's_sign": {"agree": 2, "disagree": 1}, "on_each_pair's_order": {"agree": 3, "disagree": 0}, "mean_difference": 0.287, "mean_absolute_difference_as_percent_of_the_mean_size": 40.0, "mean_absolute_difference_in_changes_between_members_as_percent_of_their_mean_size": 44.8}, "RPBE against r²SCAN": {"on_each_member's_sign": {"agree": 3, "disagree": 0}, "on_each_pair's_order": {"agree": 3, "disagree": 0}, "mean_difference": 0.207, "mean_absolute_difference_as_percent_of_the_mean_size": 28.8, "mean_absolute_difference_in_changes_between_members_as_percent_of_their_mean_size": 15.6}}}, {"quantity": "activation energy of that mover's dilute flux in the easiest direction less the perfect crystal's, in eV (with the segregation energy counted)", "methods_and_checks": ["r²SCAN forms and saddles in the DFT code, from a learned potential's search, with the other methods as single points on those structures, scaled to their own lattices. They're at 0 K, with one defect in a small periodic cell. Each migration barrier counts from the lowest state in its own cell, so a boundary that binds the mover can have a higher one than the crystal and still carry more. A migration barrier leaves out the cost of forming the defect. Antisites weren't sought beside a guest, while one of the host's own defects stands for any small group that was found with that atom less or more. Too few measurements could be compared to pass or fail our migration barriers in conducting compounds. The mean error of r²SCAN was 1.56 eV for 3 loosely measured activation energies of guests in films of TiN (205% of their size, with all of ours too high). Such measurements disagree widely, and a film may have open gaps between its grains. "], "members": [{"member": "Σ5 (210)[001] symmetric tilt boundary", "note": "For S in place of Sc, with one Sc vacancy, at the boundary: in this narrow cell it can travel through its periodic image, by a closed row of displaced atoms or by leaving a part of itself behind, which is no lone defect's route. Such forms, and the hops whose proposed paths do so, were set aside. For S in place of Sc, with one Sc vacancy, at the boundary: its route along [001] passes a form with an atom on another element's site, and such routes weren't sought systematically. For S in place of Sc, with one Sc vacancy, at the boundary: its highest hop along [001] moves 4 atoms at once, by 8.9 Å in all, in a cell only 9.1 Å wide, so its barrier may depend on that width. For S in place of Sc, with one Sc vacancy, in the perfect crystal: its route in any direction passes a form with an atom on another element's site, and such routes weren't sought systematically. At the boundary a lone Sc vacancy's lowest route passes through antisites in r²SCAN. Those weren't sought systematically beside the guest, so the guest's barrier may be too high, and its values don't compare with that vacancy's. In the perfect crystal a lone Sc vacancy's lowest route passes through antisites in r²SCAN. Those weren't sought systematically beside the guest, so the guest's barrier may be too high, and its values don't compare with that vacancy's.", "r²SCAN": -2.54, "PBEsol": -2.3, "RPBE": -2.08}, {"member": "Σ3 (112)[1-10] symmetric tilt boundary", "note": "At the boundary its lowest form is S on Al and an empty site of Sc, which in r²SCAN is 0.62 eV under the lowest listed one with no antisite. For S in place of Sc, with one Sc vacancy, at the boundary: its lowest form has an atom on another element's site, and might come apart. Such forms weren't sought systematically, so other cells may have one that was missed. In r²SCAN, at the relaxations' settings, it lies 0.37 eV under the lowest relaxed form with none, from which its barriers would be that much lower. For S in place of Sc, with one Sc vacancy, at the boundary: its route along [1-10] passes a form with an atom on another element's site, and such routes weren't sought systematically. For S in place of Sc, with one Sc vacancy, in the perfect crystal: its route in any direction passes a form with an atom on another element's site, and such routes weren't sought systematically. At the boundary a lone Sc vacancy's lowest route passes through antisites in r²SCAN. Those weren't sought systematically beside the guest, so the guest's barrier may be too high, and its values don't compare with that vacancy's. In the perfect crystal a lone Sc vacancy's lowest route passes through antisites in r²SCAN. Those weren't sought systematically beside the guest, so the guest's barrier may be too high, and its values don't compare with that vacancy's.", "r²SCAN": -2.92, "PBEsol": -2.36, "RPBE": -2.32}, {"member": "Σ5 (310)[001] symmetric tilt boundary", "note": "For S in place of Sc, with one Sc vacancy, at the boundary: in this narrow cell it can travel through its periodic image, by a closed row of displaced atoms or by leaving a part of itself behind, which is no lone defect's route. Such forms, and the hops whose proposed paths do so, were set aside. For S in place of Sc, with one Sc vacancy, at the boundary: its route along [001] passes a form with an atom on another element's site, and such routes weren't sought systematically. For S in place of Sc, with one Sc vacancy, in the perfect crystal: its route in any direction passes a form with an atom on another element's site, and such routes weren't sought systematically. At the boundary a lone Sc vacancy's lowest form has antisites in r²SCAN. Those weren't sought systematically beside the guest, so the pair may be only metastable, and its values don't compare with that vacancy's. In the perfect crystal a lone Sc vacancy's lowest route passes through antisites in r²SCAN. Those weren't sought systematically beside the guest, so the guest's barrier may be too high, and its values don't compare with that vacancy's.", "r²SCAN": -2.5, "PBEsol": -2.32, "RPBE": -2.1}], "agreement": {"margin": 0.05, "all methods": {"on_each_member's_sign": {"agree": 3, "disagree": 0}, "on_each_pair's_order": {"agree": 1, "disagree": 0, "too_close_to_tell": 2}}, "PBEsol against r²SCAN": {"on_each_member's_sign": {"agree": 3, "disagree": 0}, "on_each_pair's_order": {"agree": 1, "disagree": 0, "too_close_to_tell": 2}, "mean_difference": 0.327, "mean_absolute_difference_as_percent_of_the_mean_size": 12.3, "mean_absolute_difference_in_changes_between_members_as_percent_of_their_mean_size": 90.5}, "RPBE against r²SCAN": {"on_each_member's_sign": {"agree": 3, "disagree": 0}, "on_each_pair's_order": {"agree": 2, "disagree": 0, "too_close_to_tell": 1}, "mean_difference": 0.487, "mean_absolute_difference_as_percent_of_the_mean_size": 18.3, "mean_absolute_difference_in_changes_between_members_as_percent_of_their_mean_size": 47.6}}}]}